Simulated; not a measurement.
{"formula": "La3Y5O12", "space_group": "P1", "property": "Raman spectrum", "method": {"name": "harmonic modes at Γ, from force constants, Born charges and Raman tensors by perturbation theory in r²SCAN, with Placzek's formula for a powder's areas at 532 nm and 300 K, off resonance", "program": "The DFT code, with our own scripts for the modes, their symmetries and their areas", "known_error": "In our tests on 40 insulators, half of 110 measured Raman lines were met within 1.4%, and nine in ten within 7%; the line of largest area was the one that is measured strongest in 8 of 10 crystals (whose spectra we took from memory), and no efficiency was set against a measured one."}, "notes": ["Strongest means of largest area. Widths aren't calculated, and a narrow line may stand taller.", "Only a few kinds of bond are examined in naming a mode's motion, so it may also stretch others.", "Stability away from Γ wasn't calculated.", "The remaining notes are on the crystal's structure and ground state.", "The gap in r²SCAN is typically 20 to 30% too narrow, by our tests."], "values": {"lines_allowed_by_symmetry": 117, "strongest_line_cm-1": 347, "strongest_line_percent_of_area": 12, "strongest_line_efficiency_1e-9_per_cm_per_sr": 41, "total_efficiency_1e-9_per_cm_per_sr": 340, "lines": [{"frequency_cm-1": 87, "symmetry": "A", "area_percent_of_strongest": 5, "kinetic_energy_and_motion": "La 75%, Y 20%"}, {"frequency_cm-1": 91, "symmetry": "A", "area_percent_of_strongest": 2, "kinetic_energy_and_motion": "La 73%, Y 18%"}, {"frequency_cm-1": 95, "symmetry": "A", "area_percent_of_strongest": 3, "kinetic_energy_and_motion": "La 66%, Y 27%"}, {"frequency_cm-1": 100, "symmetry": "A", "area_percent_of_strongest": 1, "kinetic_energy_and_motion": "La 68%, Y 25%"}, {"frequency_cm-1": 102, "symmetry": "A", "area_percent_of_strongest": 2, "kinetic_energy_and_motion": "La 57%, Y 36%"}, {"frequency_cm-1": 105, "symmetry": "A", "area_percent_of_strongest": 2, "kinetic_energy_and_motion": "La 67%, Y 27%"}, {"frequency_cm-1": 107, "symmetry": "A", "area_percent_of_strongest": 1, "kinetic_energy_and_motion": "La 60%, Y 34%"}, {"frequency_cm-1": 109, "symmetry": "A", "area_percent_of_strongest": 2, "kinetic_energy_and_motion": "La 53%, Y 40%"}, {"frequency_cm-1": 111, "symmetry": "A", "area_percent_of_strongest": 1, "kinetic_energy_and_motion": "Y 47%, La 46%"}, {"frequency_cm-1": 113, "symmetry": "A", "area_percent_of_strongest": "<1", "kinetic_energy_and_motion": "La 60%, Y 33%"}, {"frequency_cm-1": 119, "symmetry": "A", "area_percent_of_strongest": "<1", "kinetic_energy_and_motion": "Y 61%, La 28%"}, {"frequency_cm-1": 125, "symmetry": "A", "area_percent_of_strongest": 5, "kinetic_energy_and_motion": "La 53%, Y 42%"}, {"frequency_cm-1": 127, "symmetry": "A", "area_percent_of_strongest": 2, "kinetic_energy_and_motion": "Y 60%, La 34%"}, {"frequency_cm-1": 134, "symmetry": "A", "area_percent_of_strongest": "<1", "kinetic_energy_and_motion": "La 69%, Y 25%"}, {"frequency_cm-1": 136, "symmetry": "A", "area_percent_of_strongest": 20, "kinetic_energy_and_motion": "Y 53%, La 40%"}, {"frequency_cm-1": 141, "symmetry": "A", "area_percent_of_strongest": "<1", "kinetic_energy_and_motion": "La 66%, Y 30%"}, {"frequency_cm-1": 143, "symmetry": "A", "area_percent_of_strongest": 3, "kinetic_energy_and_motion": "Y 71%, La 24%"}, {"frequency_cm-1": 146, "symmetry": "A", "area_percent_of_strongest": 2, "kinetic_energy_and_motion": "Y 59%, La 37%"}, {"frequency_cm-1": 147, "symmetry": "A", "area_percent_of_strongest": 1, "kinetic_energy_and_motion": "Y 67%, La 27%"}, {"frequency_cm-1": 150, "symmetry": "A", "area_percent_of_strongest": "<1", "kinetic_energy_and_motion": "Y 73%, La 22%"}, {"frequency_cm-1": 153, "symmetry": "A", "area_percent_of_strongest": "<1", "kinetic_energy_and_motion": "Y 64%, La 30%"}, {"frequency_cm-1": 155, "symmetry": "A", "area_percent_of_strongest": "<1", "kinetic_energy_and_motion": "Y 75%, La 18%"}, {"frequency_cm-1": 159, "symmetry": "A", "area_percent_of_strongest": "<1", "kinetic_energy_and_motion": "Y 74%, La 21%"}, {"frequency_cm-1": 162, "symmetry": "A", "area_percent_of_strongest": "<1", "kinetic_energy_and_motion": "Y 72%, La 24%"}, {"frequency_cm-1": 166, "symmetry": "A", "area_percent_of_strongest": 2, "kinetic_energy_and_motion": "Y 56%, La 36%"}, {"frequency_cm-1": 168, "symmetry": "A", "area_percent_of_strongest": 1, "kinetic_energy_and_motion": "Y 78%, La 15%"}, {"frequency_cm-1": 170, "symmetry": "A", "area_percent_of_strongest": 3, "kinetic_energy_and_motion": "Y 65%, La 26%"}, {"frequency_cm-1": 177, "symmetry": "A", "area_percent_of_strongest": "<1", "kinetic_energy_and_motion": "Y 69%, La 24%"}, {"frequency_cm-1": 177, "symmetry": "A", "area_percent_of_strongest": "<1", "kinetic_energy_and_motion": "Y 71%, La 21%"}, {"frequency_cm-1": 187, "symmetry": "A", "area_percent_of_strongest": "<1", "kinetic_energy_and_motion": "Y 74%"}, {"frequency_cm-1": 193, "symmetry": "A", "area_percent_of_strongest": "<1", "kinetic_energy_and_motion": "Y 51%, La 38%"}, {"frequency_cm-1": 199, "symmetry": "A", "area_percent_of_strongest": "<1", "kinetic_energy_and_motion": "Y 55%, La 32%"}, {"frequency_cm-1": 199, "symmetry": "A", "area_percent_of_strongest": "<1", "kinetic_energy_and_motion": "Y 48%, La 43%"}, {"frequency_cm-1": 204, "symmetry": "A", "area_percent_of_strongest": "<1", "kinetic_energy_and_motion": "Y 64%, La 22%"}, {"frequency_cm-1": 207, "symmetry": "A", "area_percent_of_strongest": "<1", "kinetic_energy_and_motion": "Y 59%, La 29%"}, {"frequency_cm-1": 212, "symmetry": "A", "area_percent_of_strongest": "<1", "kinetic_energy_and_motion": "Y 64%, La 22%"}, {"frequency_cm-1": 215, "symmetry": "A", "area_percent_of_strongest": "<1", "kinetic_energy_and_motion": "Y 72%"}, {"frequency_cm-1": 216, "symmetry": "A", "area_percent_of_strongest": "<1", "kinetic_energy_and_motion": "Y 70%, La 19%"}, {"frequency_cm-1": 217, "symmetry": "A", "area_percent_of_strongest": 1, "kinetic_energy_and_motion": "Y 70%, La 15%, O 15%"}, {"frequency_cm-1": 221, "symmetry": "A", "area_percent_of_strongest": 1, "kinetic_energy_and_motion": "Y 71%, O 16%"}, {"frequency_cm-1": 223, "symmetry": "A", "area_percent_of_strongest": "<1", "kinetic_energy_and_motion": "Y 80%"}, {"frequency_cm-1": 224, "symmetry": "A", "area_percent_of_strongest": 5, "kinetic_energy_and_motion": "Y 74%, O 20%"}, {"frequency_cm-1": 250, "symmetry": "A", "area_percent_of_strongest": 2, "kinetic_energy_and_motion": "O 83%; stretches Y–O and La–O"}, {"frequency_cm-1": 252, "symmetry": "A", "area_percent_of_strongest": 3, "kinetic_energy_and_motion": "O 75%, Y 21%; stretches Y–O"}, {"frequency_cm-1": 259, "symmetry": "A", "area_percent_of_strongest": 2, "kinetic_energy_and_motion": "O 59%, Y 30%"}, {"frequency_cm-1": 263, "symmetry": "A", "area_percent_of_strongest": 2, "kinetic_energy_and_motion": "O 41%, Y 41%, La 18%"}, {"frequency_cm-1": 266, "symmetry": "A", "area_percent_of_strongest": "<1", "kinetic_energy_and_motion": "Y 59%, La 23%, O 17%"}, {"frequency_cm-1": 270, "symmetry": "A", "area_percent_of_strongest": 2, "kinetic_energy_and_motion": "Y 46%, O 39%"}, {"frequency_cm-1": 275, "symmetry": "A", "area_percent_of_strongest": 2, "kinetic_energy_and_motion": "O 77%, Y 20%; stretches Y–O"}, {"frequency_cm-1": 277, "symmetry": "A", "area_percent_of_strongest": 2, "kinetic_energy_and_motion": "O 86%; stretches La–O"}, {"frequency_cm-1": 279, "symmetry": "A", "area_percent_of_strongest": 4, "kinetic_energy_and_motion": "O 79%, Y 18%; stretches Y–O"}, {"frequency_cm-1": 281, "symmetry": "A", "area_percent_of_strongest": 7, "kinetic_energy_and_motion": "O 93%; stretches Y–O"}, {"frequency_cm-1": 284, "symmetry": "A", "area_percent_of_strongest": 3, "kinetic_energy_and_motion": "O 81%, Y 16%"}, {"frequency_cm-1": 286, "symmetry": "A", "area_percent_of_strongest": 6, "kinetic_energy_and_motion": "O 91%; stretches Y–O and La–O"}, {"frequency_cm-1": 288, "symmetry": "A", "area_percent_of_strongest": 3, "kinetic_energy_and_motion": "O 81%, Y 16%; stretches Y–O and La–O"}, {"frequency_cm-1": 290, "symmetry": "A", "area_percent_of_strongest": 4, "kinetic_energy_and_motion": "O 89%; stretches Y–O"}, {"frequency_cm-1": 290, "symmetry": "A", "area_percent_of_strongest": 7, "kinetic_energy_and_motion": "O 92%"}, {"frequency_cm-1": 293, "symmetry": "A", "area_percent_of_strongest": 3, "kinetic_energy_and_motion": "O 92%; stretches La–O and Y–O"}, {"frequency_cm-1": 297, "symmetry": "A", "area_percent_of_strongest": 3, "kinetic_energy_and_motion": "O 94%"}, {"frequency_cm-1": 298, "symmetry": "A", "area_percent_of_strongest": 5, "kinetic_energy_and_motion": "O 90%; stretches La–O and Y–O"}, {"frequency_cm-1": 299, "symmetry": "A", "area_percent_of_strongest": 4, "kinetic_energy_and_motion": "O 92%; stretches La–O and Y–O"}, {"frequency_cm-1": 300, "symmetry": "A", "area_percent_of_strongest": 4, "kinetic_energy_and_motion": "O 94%"}, {"frequency_cm-1": 304, "symmetry": "A", "area_percent_of_strongest": 6, "kinetic_energy_and_motion": "O 91%"}, {"frequency_cm-1": 305, "symmetry": "A", "area_percent_of_strongest": 5, "kinetic_energy_and_motion": "O 92%; stretches Y–O"}, {"frequency_cm-1": 309, "symmetry": "A", "area_percent_of_strongest": 9, "kinetic_energy_and_motion": "O 94%; stretches Y–O and La–O"}, {"frequency_cm-1": 312, "symmetry": "A", "area_percent_of_strongest": 16, "kinetic_energy_and_motion": "O 95%"}, {"frequency_cm-1": 316, "symmetry": "A", "area_percent_of_strongest": 5, "kinetic_energy_and_motion": "O 93%; stretches Y–O"}, {"frequency_cm-1": 318, "symmetry": "A", "area_percent_of_strongest": 20, "kinetic_energy_and_motion": "O 93%; stretches Y–O and La–O"}, {"frequency_cm-1": 318, "symmetry": "A", "area_percent_of_strongest": 5, "kinetic_energy_and_motion": "O 90%; stretches Y–O"}, {"frequency_cm-1": 320, "symmetry": "A", "area_percent_of_strongest": 5, "kinetic_energy_and_motion": "O 92%; stretches Y–O"}, {"frequency_cm-1": 321, "symmetry": "A", "area_percent_of_strongest": 13, "kinetic_energy_and_motion": "O 94%"}, {"frequency_cm-1": 322, "symmetry": "A", "area_percent_of_strongest": 8, "kinetic_energy_and_motion": "O 91%; stretches Y–O and La–O"}, {"frequency_cm-1": 324, "symmetry": "A", "area_percent_of_strongest": 4, "kinetic_energy_and_motion": "O 96%; stretches Y–O and La–O"}, {"frequency_cm-1": 326, "symmetry": "A", "area_percent_of_strongest": 19, "kinetic_energy_and_motion": "O 90%; stretches Y–O"}, {"frequency_cm-1": 333, "symmetry": "A", "area_percent_of_strongest": 26, "kinetic_energy_and_motion": "O 92%; stretches Y–O and La–O"}, {"frequency_cm-1": 335, "symmetry": "A", "area_percent_of_strongest": 46, "kinetic_energy_and_motion": "O 92%; stretches Y–O and La–O"}, {"frequency_cm-1": 337, "symmetry": "A", "area_percent_of_strongest": 49, "kinetic_energy_and_motion": "O 93%; stretches Y–O and La–O"}, {"frequency_cm-1": 340, "symmetry": "A", "area_percent_of_strongest": 53, "kinetic_energy_and_motion": "O 94%; stretches Y–O and La–O"}, {"frequency_cm-1": 342, "symmetry": "A", "area_percent_of_strongest": 45, "kinetic_energy_and_motion": "O 94%; stretches Y–O"}, {"frequency_cm-1": 344, "symmetry": "A", "area_percent_of_strongest": 42, "kinetic_energy_and_motion": "O 93%; stretches La–O and Y–O"}, {"frequency_cm-1": 347, "symmetry": "A", "area_percent_of_strongest": 100, "kinetic_energy_and_motion": "O 94%; stretches Y–O and La–O"}, {"frequency_cm-1": 354, "symmetry": "A", "area_percent_of_strongest": 4, "kinetic_energy_and_motion": "O 94%; stretches Y–O"}, {"frequency_cm-1": 361, "symmetry": "A", "area_percent_of_strongest": 47, "kinetic_energy_and_motion": "O 94%; stretches Y–O"}, {"frequency_cm-1": 363, "symmetry": "A", "area_percent_of_strongest": 17, "kinetic_energy_and_motion": "O 94%; stretches Y–O"}, {"frequency_cm-1": 371, "symmetry": "A", "area_percent_of_strongest": 16, "kinetic_energy_and_motion": "O 95%; stretches Y–O and La–O"}, {"frequency_cm-1": 373, "symmetry": "A", "area_percent_of_strongest": 5, "kinetic_energy_and_motion": "O 96%"}, {"frequency_cm-1": 375, "symmetry": "A", "area_percent_of_strongest": 8, "kinetic_energy_and_motion": "O 94%; stretches Y–O"}, {"frequency_cm-1": 382, "symmetry": "A", "area_percent_of_strongest": 4, "kinetic_energy_and_motion": "O 97%; stretches Y–O"}, {"frequency_cm-1": 386, "symmetry": "A", "area_percent_of_strongest": 4, "kinetic_energy_and_motion": "O 98%; stretches Y–O"}, {"frequency_cm-1": 390, "symmetry": "A", "area_percent_of_strongest": 2, "kinetic_energy_and_motion": "O 97%; stretches Y–O and La–O"}, {"frequency_cm-1": 394, "symmetry": "A", "area_percent_of_strongest": 7, "kinetic_energy_and_motion": "O 98%; stretches Y–O"}, {"frequency_cm-1": 400, "symmetry": "A", "area_percent_of_strongest": 4, "kinetic_energy_and_motion": "O 97%; stretches Y–O"}, {"frequency_cm-1": 401, "symmetry": "A", "area_percent_of_strongest": 11, "kinetic_energy_and_motion": "O 97%; stretches Y–O"}, {"frequency_cm-1": 404, "symmetry": "A", "area_percent_of_strongest": "<1", "kinetic_energy_and_motion": "O 97%; stretches Y–O"}, {"frequency_cm-1": 410, "symmetry": "A", "area_percent_of_strongest": 3, "kinetic_energy_and_motion": "O 98%; stretches Y–O"}, {"frequency_cm-1": 412, "symmetry": "A", "area_percent_of_strongest": 1, "kinetic_energy_and_motion": "O 98%; stretches Y–O and La–O"}, {"frequency_cm-1": 416, "symmetry": "A", "area_percent_of_strongest": 1, "kinetic_energy_and_motion": "O 97%; stretches Y–O and La–O"}, {"frequency_cm-1": 426, "symmetry": "A", "area_percent_of_strongest": 5, "kinetic_energy_and_motion": "O 99%; stretches Y–O"}, {"frequency_cm-1": 429, "symmetry": "A", "area_percent_of_strongest": 5, "kinetic_energy_and_motion": "O 99%; stretches Y–O"}, {"frequency_cm-1": 440, "symmetry": "A", "area_percent_of_strongest": 6, "kinetic_energy_and_motion": "O 98%; stretches Y–O"}, {"frequency_cm-1": 441, "symmetry": "A", "area_percent_of_strongest": "<1", "kinetic_energy_and_motion": "O 99%; stretches Y–O"}, {"frequency_cm-1": 445, "symmetry": "A", "area_percent_of_strongest": 1, "kinetic_energy_and_motion": "O 99%; stretches Y–O"}, {"frequency_cm-1": 492, "symmetry": "A", "area_percent_of_strongest": "<1", "kinetic_energy_and_motion": "O 94%"}, {"frequency_cm-1": 494, "symmetry": "A", "area_percent_of_strongest": "<1", "kinetic_energy_and_motion": "O 95%; stretches Y–O and La–O"}, {"frequency_cm-1": 503, "symmetry": "A", "area_percent_of_strongest": "<1", "kinetic_energy_and_motion": "O 94%; stretches Y–O"}, {"frequency_cm-1": 508, "symmetry": "A", "area_percent_of_strongest": 2, "kinetic_energy_and_motion": "O 95%; stretches Y–O"}, {"frequency_cm-1": 529, "symmetry": "A", "area_percent_of_strongest": "<1", "kinetic_energy_and_motion": "O 95%; stretches Y–O and La–O"}, {"frequency_cm-1": 529, "symmetry": "A", "area_percent_of_strongest": "<1", "kinetic_energy_and_motion": "O 95%; stretches Y–O and La–O"}, {"frequency_cm-1": 532, "symmetry": "A", "area_percent_of_strongest": "<1", "kinetic_energy_and_motion": "O 97%; stretches Y–O and La–O"}, {"frequency_cm-1": 533, "symmetry": "A", "area_percent_of_strongest": "<1", "kinetic_energy_and_motion": "O 95%; stretches Y–O"}, {"frequency_cm-1": 540, "symmetry": "A", "area_percent_of_strongest": 3, "kinetic_energy_and_motion": "O 99%; stretches La–O and Y–O"}, {"frequency_cm-1": 542, "symmetry": "A", "area_percent_of_strongest": 2, "kinetic_energy_and_motion": "O 99%; stretches Y–O and La–O"}, {"frequency_cm-1": 558, "symmetry": "A", "area_percent_of_strongest": 6, "kinetic_energy_and_motion": "O 96%; stretches Y–O"}, {"frequency_cm-1": 559, "symmetry": "A", "area_percent_of_strongest": 5, "kinetic_energy_and_motion": "O 96%; stretches Y–O and La–O"}, {"frequency_cm-1": 560, "symmetry": "A", "area_percent_of_strongest": 4, "kinetic_energy_and_motion": "O 96%; stretches Y–O"}, {"frequency_cm-1": 562, "symmetry": "A", "area_percent_of_strongest": 8, "kinetic_energy_and_motion": "O 96%; stretches Y–O and La–O"}, {"frequency_cm-1": 567, "symmetry": "A", "area_percent_of_strongest": 10, "kinetic_energy_and_motion": "O 96%; stretches Y–O"}], "optical_modes_by_where_symmetry_allows_them": {"Raman and infrared": "117A"}, "mean_electronic_permittivity": 3.87}, "structure": {"cell": {"a": 9.408, "b": 9.441, "c": 9.445, "alpha": 109.57, "beta": 109.27, "gamma": 109.32}, "sites": [["La", "1a", 0, 0, 0], ["La", "1a", 0.0273, 0.7492, 0.2207], ["La", "1a", 0.2251, 0.9698, 0.6977], ["La", "1a", 0.2866, 0.4686, 0.254], ["La", "1a", 0.5058, 0.9419, 0.4379], ["La", "1a", 0.7777, 0.4645, 0.7449], ["Y", "1a", 0.0022, 0.4958, 0.5035], ["Y", "1a", 0.2469, 0.2236, 0.4767], ["Y", "1a", 0.2548, 0.7129, 0.9662], ["Y", "1a", 0.468, 0.6835, 0.724], ["Y", "1a", 0.5, 0.4378, 0.9396], ["Y", "1a", 0.5421, 0.2554, 0.2214], ["Y", "1a", 0.7157, 0.9709, 0.1839], ["Y", "1a", 0.7513, 0.2195, 0.9732], ["Y", "1a", 0.7532, 0.7172, 0.4664], ["Y", "1a", 0.9682, 0.1847, 0.7167], ["O", "1a", 0.0151, 0.2586, 0.9928], ["O", "1a", 0.022, 0.7472, 0.9556], ["O", "1a", 0.0258, 0.4427, 0.7256], ["O", "1a", 0.2104, 0.4478, 0.4688], ["O", "1a", 0.2231, 0.2382, 0.7197], ["O", "1a", 0.2451, 0.6814, 0.1925], ["O", "1a", 0.2619, 0.7468, 0.7418], ["O", "1a", 0.2917, 0.0027, 0.4836], ["O", "1a", 0.2969, 0.2114, 0.246], ["O", "1a", 0.4805, 0.9882, 0.1924], ["O", "1a", 0.4921, 0.1882, 0.9511], ["O", "1a", 0.4953, 0.6878, 0.9842], ["O", "1a", 0.5096, 0.4567, 0.701], ["O", "1a", 0.5253, 0.4937, 0.2019], ["O", "1a", 0.5347, 0.7277, 0.5227], ["O", "1a", 0.7065, 0.9496, 0.9294], ["O", "1a", 0.7193, 0.1854, 0.7108], ["O", "1a", 0.7424, 0.4787, 0.4911], ["O", "1a", 0.7683, 0.9591, 0.4349], ["O", "1a", 0.7707, 0.4805, 0.0073], ["O", "1a", 0.798, 0.2522, 0.2419], ["O", "1a", 0.9768, 0.9456, 0.7268], ["O", "1a", 0.98, 0.9919, 0.2482], ["O", "1a", 0.9807, 0.6994, 0.435]], "relaxed_in": "r²SCAN", "starting_structure": "a guess, made by putting other elements into another crystal's structure, and relaxing or resizing it with learned potentials"}, "ground_state": {"method": "r²SCAN", "program": "dft", "energy_above_hull_meV_per_atom": 26, "magnetic_order": "none"}, "notes_on_the_results": {"notes": ["In the vibration at 347 cm⁻¹, with the largest move of an atom taken as 0.1 Å, the first-order changes of length include −0.05 to +0.06 Å for Y–O (2.25 to 2.37 Å long, and changing most at 2.26) and −0.10 to +0.08 Å for La–O (2.35 to 2.48 Å long, and changing most at 2.39).", "Polar modes are given at their transverse frequencies, with only the Raman area that is scattered within about 15 cm⁻¹ of those. Their longitudinal and oblique waves scatter at other frequencies, up to 590 cm⁻¹, and are left out of the lines, the total and the shares."]}, "run_times": {"this_property": ["r²SCAN DFPT Γ-point phonons, permittivity and Born charges with their ground state (40 atoms, 3×3×3 k-mesh, further k-points of its own for the field's response): 6.9 min on 16 vCPUs (AMD EPYC).", "r²SCAN DFPT Raman tensors and χ⁽²⁾ with their ground state (40 atoms, 2×2×2 k-mesh, further k-points of its own for the field's response): 3.0 min on 16 vCPUs (AMD EPYC).", "Together these used 2.6 vCPU-hours."]}}